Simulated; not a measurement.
{"stack": "amorphous HfO₂ on amorphous InGaZn₄O₇", "model": "The clean cell has 263 atoms and is 11.0 × 11.0 Å in the plane. It repeats 14 Å of amorphous InGaZn₄O₇ and 12 Å of amorphous HfO₂, with no vacuum. The periodic stack has 14 Å of amorphous InGaZn₄O₇ and 12 Å of amorphous HfO₂, with two abrupt interfaces and no hydrogen. Both glasses were melted and quenched together, with walls to keep their cations from mixing, on the learned potential NEP89, and then annealed on the learned potential PET-MAD, while a restraint kept the layers from polarising along the normal. This one was chosen from 10 that r²SCAN relaxed, by their energies, gaps, built-in fields and odd coordinations. r²SCAN aged it by keeping whichever of 560 local disturbances lowered it, and relaxed its atoms and its period at a fixed area. It is one model of many possible local structures.", "method": "Plane-wave PAW DFT, with waves that fade out about a cutoff of 510 eV and end at 561, the one k-point (¼, ¼, ¼) and 0.01 eV of Gaussian smearing. The meta-GGA r²SCAN and the screened hybrid HSE06 each relaxed all the atoms, at a fixed lattice. A layer's band edges are calculated apart, in the same functional on a k-mesh, and lined up by the potential at its inner atoms. They are the bulk material's, and lack a thin layer's confinement, though a monolayer's are those of the lone sheet. A crystal's have r²SCAN's shift from spin–orbit coupling, which nothing else has, and a glass's lie in the tails of its bands. The edges of amorphous InGaZn₄O₇ are the mean highest filled and lowest empty levels of 6 bulk cells of about 100 atoms. They lie in its bands' tails, lack spin–orbit coupling, and in HSE06 scatter by 0.11 and 0.04 eV. Learned potentials quenched those cells, which were picked from more for a low energy and a wide gap, and DFT relaxed them. The edges of amorphous HfO₂ are the mean highest filled and lowest empty levels of 6 bulk cells of about 110 atoms. They lie in its bands' tails, lack spin–orbit coupling, and in HSE06 scatter by 0.10 and 0.05 eV. Learned potentials quenched those cells, which were picked from more for a low energy and a wide gap, and DFT relaxed them.", "known_errors": "Against 36 measured valence offsets at insulators, HSE06 was 0.73 eV off on average (36% of their size), mostly too low. That missed our marks, but beat predicting no change between like cases. Against 21 measured barriers for electrons, counted from either edge of the channel, HSE06 was 0.62 eV off on average (19% of their size). That missed our marks, but beat predicting no change between like cases. Laboratories differ by over 1 eV on several of these pairs, and many samples have an interlayer that these stacks lack. So small an interface with a glass has a dipole of its own: over the unstrained models of SiO₂ on Si(001), HSE06's barrier for holes runs from 3.4 to 4.1 eV, a range of 18%.", "band_offsets": [{"at": "interface 1, amorphous InGaZn₄O₇ under amorphous HfO₂", "from": "amorphous InGaZn₄O₇", "into": "amorphous HfO₂", "barrier for holes, eV": {"HSE06": -0.3, "HISS": -0.34, "TASK": -0.11, "r²SCAN": -0.15}, "barrier for electrons, eV": {"HSE06": 3.38, "HISS": 3.3, "TASK": 3.18, "r²SCAN": 3.28}}, {"at": "interface 2, amorphous InGaZn₄O₇ over amorphous HfO₂", "from": "amorphous InGaZn₄O₇", "into": "amorphous HfO₂", "barrier for holes, eV": {"HSE06": 0.02, "HISS": 0.05, "TASK": 0.2, "r²SCAN": 0.13}, "barrier for electrons, eV": {"HSE06": 3.06, "HISS": 2.91, "TASK": 2.87, "r²SCAN": 2.99}}], "layers": [{"material": "amorphous InGaZn₄O₇", "heights_angstrom": [0.0, 14.4], "bulk_gap_eV": {"HSE06": 2.47, "HISS": 3.4, "TASK": 2.25, "r²SCAN": 1.32}, "HSE06's slope of an electron's energy along z, eV/nm, by a fit that is drawn towards zero where the sites scatter": 0.02}, {"material": "amorphous HfO₂", "heights_angstrom": [14.4, 26.6], "bulk_gap_eV": {"HSE06": 5.55, "HISS": 6.36, "TASK": 5.32, "r²SCAN": 4.44}, "HSE06's slope of an electron's energy along z, eV/nm, by a fit that is drawn towards zero where the sites scatter": -0.29}], "this_cell's_own_gap_at_its_k_point_eV": {"HSE06": 3.09, "HISS": 3.92, "TASK": 2.91, "r²SCAN": 1.99}, "structure_in_HSE06": {"lattice_angstrom": [[11.0, 0.0, 0.0], [0.0, 11.0, 0.0], [0.0, 0.0, 26.568]], "symbols": ["Ga", "Ga", "Ga", "Ga", "Ga", "Ga", "Ga", "Ga", "Ga", "Ga", "Ga", "In", "In", "In", "In", "In", "In", "In", "In", "In", "In", "In", "Zn", "Zn", "Zn", "Zn", "Zn", "Zn", "Zn", "Zn", "Zn", "Zn", "Zn", "Zn", "Zn", "Zn", "Zn", "Zn", "Zn", "Zn", "Zn", "Zn", "Zn", "Zn", "Zn", "Zn", "Zn", "Zn", "Zn", "Zn", "Zn", "Zn", "Zn", "Zn", "Zn", "Zn", "Zn", "Zn", "Zn", "Zn", "Zn", "Zn", "Zn", "Zn", "Zn", "Zn", "O", "O", "O", "O", "O", "O", "O", "O", "O", "O", "O", "O", "O", "O", "O", "O", "O", "O", "O", "O", "O", "O", "O", "O", "O", "O", "O", "O", "O", "O", "O", "O", "O", "O", "O", "O", "O", "O", "O", "O", "O", "O", "O", "O", "O", "O", "O", "O", "O", "O", "O", "O", "O", "O", "O", "O", "O", "O", "O", "O", "O", "O", "O", "O", "O", "O", "O", "O", "O", "O", "O", "O", "O", "O", "O", "O", "O", "Hf", "Hf", "Hf", "Hf", "Hf", "Hf", "Hf", "Hf", "Hf", "Hf", "Hf", "Hf", "Hf", "Hf", "Hf", "Hf", "Hf", "Hf", "Hf", "Hf", "Hf", "Hf", "Hf", "Hf", "Hf", "Hf", "Hf", "Hf", "Hf", "Hf", "Hf", "Hf", "Hf", "Hf", "Hf", "Hf", "Hf", "Hf", "Hf", "Hf", "O", "O", "O", "O", "O", "O", "O", "O", "O", "O", "O", "O", "O", "O", "O", "O", "O", "O", "O", "O", "O", "O", "O", "O", "O", "O", "O", "O", "O", "O", "O", "O", "O", "O", "O", "O", "O", "O", "O", "O", "O", "O", "O", "O", "O", "O", "O", "O", "O", "O", "O", "O", "O", "O", "O", "O", "O", "O", "O", "O", "O", "O", "O", "O", "O", "O", "O", "O", "O", "O", "O", "O", "O", "O", "O", "O", "O", "O", "O", "O"], "positions_angstrom": [[2.74, 10.04, 5.18], [9.3, 2.36, 2.76], [3.67, 7.1, 4.54], [2.67, 10.45, 8.48], [0.41, 7.94, 4.78], [8.27, 2.28, 13.86], [10.27, 5.93, 10.47], [1.19, 1.34, 6.66], [5.17, 7.95, 12.58], [7.69, 0.52, 6.95], [0.26, 0.92, 9.46], [3.74, 3.22, 3.74], [9.04, 5.7, 4.13], [3.33, 10.98, 11.54], [7.7, 9.35, 9.81], [6.58, 3.67, 8.43], [1.47, 2.52, 0.85], [7.99, 10.51, 1.56], [9.46, 6.57, 7.32], [3.32, 5.51, 10.47], [10.94, 8.94, 10.29], [6.74, 6.47, 9.62], [0.99, 1.85, 3.72], [0.55, 5.46, 13.08], [6.52, 6.15, 6.09], [10.74, 8.13, 14.34], [6.91, 4.37, 2.7], [2.05, 7.96, 12.17], [3.48, 5.11, 13.64], [5.9, 1.79, 1.42], [8.42, 4.27, 11.64], [4.07, 10.27, 14.61], [5.57, 3.35, 11.37], [8.3, 7.39, 12.55], [10.77, 2.63, 11.78], [2.75, 2.68, 12.4], [1.05, 10.87, 13.7], [3.32, 0.07, 2.17], [0.65, 3.89, 8.73], [3.7, 5.29, 7.5], [10.17, 7.92, 2.18], [2.86, 8.38, 1.4], [5.36, 8.99, 6.77], [6.36, 3.37, 5.5], [0.16, 10.79, 1.05], [6.49, 5.09, 13.98], [1.96, 7.61, 7.59], [3.33, 2.35, 9.22], [10.18, 9.57, 7.37], [9.42, 10.62, 12.24], [5.55, 9.17, 2.47], [5.79, 0.22, 4.4], [6.37, 10.79, 12.95], [9.14, 4.14, 24.88], [1.48, 5.18, 3.21], [4.67, 1.31, 6.77], [5.91, 4.4, 26.25], [7.34, 7.1, 1.1], [4.63, 8.36, 9.48], [8.21, 8.66, 4.4], [4.42, 6.02, 1.95], [8.26, 1.36, 10.44], [9.56, 3.06, 6.1], [5.74, 0.54, 9.62], [10.14, 10.94, 4.72], [1.03, 4.67, 5.93], [2.33, 6.06, 6.35], [2.3, 4.61, 12.09], [10.3, 3.94, 23.19], [7.84, 2.53, 22.66], [9.82, 6.03, 17.14], [10.87, 10.33, 21.05], [0.11, 6.5, 3.67], [8.91, 10.44, 6.13], [3.56, 4.98, 21.19], [10.7, 2.59, 9.82], [10.14, 1.04, 18.3], [9.55, 6.66, 13.89], [3.32, 9.53, 6.89], [2.98, 6.22, 18.32], [4.77, 0.7, 16.02], [2.75, 7.56, 20.62], [6.07, 7.99, 10.87], [10.42, 4.56, 11.71], [5.25, 2.03, 8.51], [0.14, 0.27, 7.73], [7.63, 5.54, 8.0], [2.46, 5.68, 24.86], [0.45, 2.98, 6.93], [6.17, 5.54, 1.31], [6.54, 7.04, 13.43], [4.72, 9.74, 12.59], [3.99, 10.58, 4.02], [1.74, 3.26, 22.97], [7.37, 3.13, 10.41], [5.63, 7.42, 19.83], [4.08, 2.09, 11.05], [10.13, 10.87, 10.39], [10.99, 4.11, 25.73], [1.48, 9.07, 8.85], [8.43, 6.12, 10.88], [0.07, 7.93, 6.58], [7.08, 4.88, 4.62], [9.08, 1.6, 12.3], [1.3, 4.48, 1.46], [2.85, 1.14, 7.42], [1.73, 3.54, 4.44], [10.78, 9.66, 24.74], [7.7, 0.27, 8.76], [5.05, 7.41, 5.69], [6.91, 10.99, 11.1], [4.71, 9.44, 21.89], [5.89, 3.41, 21.1], [6.71, 7.98, 22.16], [8.65, 3.62, 20.38], [5.14, 4.02, 13.17], [2.18, 9.73, 14.9], [10.68, 5.58, 8.74], [3.56, 7.27, 23.36], [8.19, 6.99, 25.9], [8.89, 4.12, 2.69], [3.71, 6.92, 12.07], [9.39, 8.39, 8.75], [3.51, 6.89, 8.88], [4.73, 9.88, 18.97], [7.82, 1.43, 2.28], [10.2, 9.98, 13.88], [10.03, 4.95, 5.86], [1.39, 7.13, 13.78], [3.46, 5.45, 3.62], [9.3, 1.53, 15.19], [4.2, 10.25, 9.61], [8.83, 8.27, 23.79], [5.39, 3.23, 2.59], [8.35, 9.51, 21.29], [10.25, 10.0, 16.62], [1.6, 9.81, 11.94], [2.61, 4.14, 8.92], [10.24, 3.51, 18.06], [6.34, 8.35, 8.37], [5.6, 6.12, 25.25], [6.54, 1.62, 13.79], [2.06, 0.76, 9.84], [10.22, 5.88, 22.45], [9.28, 5.26, 15.36], [9.88, 9.86, 22.85], [0.54, 2.47, 24.49], [5.56, 10.19, 26.05], [7.66, 7.68, 20.29], [3.38, 4.63, 17.13], [7.75, 1.51, 24.64], [1.53, 7.71, 23.46], [10.01, 2.73, 21.57], [5.85, 0.07, 17.67], [1.09, 5.64, 26.39], [4.35, 10.96, 20.56], [7.2, 1.98, 20.32], [0.9, 2.31, 18.51], [1.85, 5.67, 20.08], [7.11, 7.07, 24.09], [10.09, 8.04, 17.47], [8.74, 10.33, 15.38], [4.18, 3.22, 20.09], [9.36, 10.6, 19.57], [4.69, 7.38, 21.67], [6.59, 10.03, 22.71], [2.58, 7.72, 15.43], [8.73, 2.07, 17.23], [6.51, 7.85, 15.53], [6.59, 4.72, 17.38], [2.96, 4.69, 23.14], [9.55, 5.09, 19.19], [4.06, 1.88, 24.85], [4.81, 2.24, 14.68], [1.13, 2.69, 14.98], [4.48, 7.93, 18.19], [6.54, 4.07, 22.96], [1.57, 0.7, 21.83], [1.84, 10.43, 24.99], [3.91, 7.16, 25.46], [1.06, 8.76, 20.37], [1.31, 10.28, 16.87], [9.85, 8.09, 25.64], [8.98, 1.11, 20.85], [5.87, 9.11, 17.01], [10.96, 6.72, 24.48], [8.98, 6.4, 20.92], [4.4, 8.62, 0.11], [2.62, 1.88, 2.48], [3.72, 0.94, 13.46], [3.1, 5.76, 15.45], [0.64, 7.95, 16.16], [4.25, 7.82, 2.84], [0.62, 1.99, 20.52], [1.82, 3.32, 16.81], [2.32, 3.8, 19.21], [6.78, 8.97, 0.9], [1.87, 9.97, 1.5], [2.9, 8.77, 17.19], [10.94, 4.67, 20.73], [8.18, 4.11, 13.56], [2.4, 2.9, 25.6], [5.01, 2.08, 5.04], [2.2, 8.35, 4.61], [3.32, 1.66, 21.18], [8.27, 5.49, 23.42], [5.73, 0.59, 24.23], [8.27, 7.19, 5.67], [3.66, 0.02, 25.74], [0.97, 0.86, 15.6], [8.28, 10.88, 23.55], [10.95, 7.98, 22.07], [1.94, 0.7, 18.08], [6.05, 8.89, 24.49], [9.96, 1.88, 4.5], [7.77, 2.43, 6.74], [7.17, 9.6, 14.29], [7.49, 0.29, 19.01], [8.75, 8.66, 18.92], [1.02, 1.84, 12.97], [1.28, 0.31, 5.1], [10.27, 9.17, 3.92], [8.43, 7.24, 2.78], [10.84, 1.15, 22.94], [7.27, 5.9, 15.62], [5.16, 10.98, 1.5], [5.74, 5.88, 22.64], [5.08, 1.48, 19.21], [2.35, 0.99, 23.78], [0.51, 7.13, 11.08], [5.11, 2.6, 26.37], [6.15, 0.51, 21.43], [0.32, 9.4, 18.65], [5.39, 6.57, 17.02], [6.02, 10.86, 6.38], [10.93, 4.27, 14.64], [1.62, 9.72, 23.01], [8.19, 3.77, 16.24], [4.88, 4.26, 18.5], [8.93, 8.87, 11.49], [4.51, 8.21, 14.73], [0.82, 0.88, 26.05], [2.95, 3.2, 14.41], [10.95, 7.11, 0.55], [5.1, 3.77, 16.04], [5.36, 4.53, 6.9], [1.4, 5.94, 22.31], [4.62, 3.48, 23.63], [10.87, 1.59, 2.02], [7.24, 2.86, 18.33], [0.31, 6.86, 19.34], [7.05, 9.96, 3.56], [2.15, 8.41, 25.27], [7.54, 0.47, 16.55], [9.54, 2.1, 25.09], [8.47, 8.35, 16.11], [9.72, 9.5, 0.88], [2.39, 10.3, 20.57], [2.95, 6.48, 0.64], [7.18, 3.58, 24.95], [5.36, 4.9, 10.04], [7.68, 5.81, 18.74], [7.29, 0.39, 26.3]]}, "run_times": ["r²SCAN relaxation (263 atoms): 108 s on 16 vCPUs (AMD EPYC).", "r²SCAN single point with a search for lower states in the DFT code (263 atoms): 173 s on 32 vCPUs (AMD EPYC).", "HSE06 relaxation (263 atoms): 42 s on one H200.", "HSE06 single point with a search for lower states in the DFT code (263 atoms): 1,211 s on 32 vCPUs (AMD EPYC).", "HISS single point with a search for lower states in the DFT code (263 atoms): 1,617 s on 32 vCPUs (AMD EPYC).", "TASK single point with a search for lower states in the DFT code (263 atoms): 174 s on 32 vCPUs (AMD EPYC)."]}